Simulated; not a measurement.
{"reaction": "TaF5 + CH3SH → Ta(CH3S)F4 + HF", "what": "Protolysis in the gas: the CH3S of CH3SH takes the place of F on Ta, and that leaves with its H.", "about": "One reaction of two uncharged molecules in the gas. The first is a precursor for atomic layer or chemical vapour deposition, a fragment of one or the product of its earlier exchanges, and the other a co-reactant, etchant, by-product or radical that it may meet. Such reactions run where doses overlap, and are only analogues of those on a surface. The reaction was listed by rule, so the same pair may react faster in another way, and its molecules may never have been made. Each is taken as a monomer, though some, such as BH3 and many of Al's, dimerise. Formulas show which atoms are joined, and no multiple bonds.", "method": {"program": "PySCF 2.15.1, in Gaussian basis sets with density fitting. Elements beyond Kr have scalar-relativistic core potentials, and lighter ones no relativity.", "search": "The learned potential OrbMol-v2 searched each molecule's shapes, conformers and spins. It sought the path from random guesses with the bonds half made, and by drawing the free molecules together, and followed each saddle down on both sides. Isomers of one complex are taken to interconvert freely.", "structures": "The lowest few forms of each molecule and the lowest path's saddles were relaxed in ωB97X-D3(BJ), in def2-TZVP with def2-SVP on C and H. So were that path's intermediates, and the reactants' complex and the deepest one where the potential binds them by over 34 kJ/mol, in one whole spin. That functional also gave the harmonic vibrations (by finite differences), the dipoles, the Mayer bond orders and the Hirshfeld charges, whose free atoms are spherical, spin-restricted Hartree–Fock ones.", "energies": "Single points on those structures in def2-TZVPD, with no counterpoise correction. ωB97M-V is the main method, and each molecule has the spin that is lowest in it. Open shells are unrestricted, and so is a singlet saddle, pair's complex or molecule with a partly filled d shell, where ωB97X-D3(BJ) finds that lower. Those states were tested for stability only in that functional, from which the others start. The d⁰ molecules of Cr, Ru and Os were tested too, unless a doubt says otherwise, but are taken as open shells only where all four functionals prefer that by 8 kJ/mol or more, since exact exchange favours it. Other singlet molecules are restricted and untested. r²SCAN has no exact exchange, and usually puts barriers too low. Spin–orbit coupling is left out, but for the levels of free O, OH and halogen atoms, which are from separate first-order PBE0 runs in our DFT code.", "CCSD(T)": "On restricted Hartree–Fock orbitals with a frozen core, in def2-TZVPP, plus MP2's change on going to def2-QZVPP. It isn't extrapolated to a complete basis. Transition metals' outer s and p shells, and the d shells of Ga to Br and In to I, are correlated in these valence bases with no counterpoise correction, which overbinds their saddles and complexes (by up to 26 kJ/mol, or 39%, in a few tests in MP2).", "thermal_terms": "Ideal gases at 1 bar, of rigid rotors with unscaled harmonic vibrations, each in one conformer. The entropy of modes under about 100 cm⁻¹ is damped by Grimme's formula. All the methods share these terms.", "rates": "Transition-state theory from the free reactants over each saddle, with Eckart's tunnelling. That is in series with their meeting, as hard spheres 5 Å across, and with the products' parting, by detailed balance with such a meeting (or for a single product, with its falling apart at kT/h). They're forward rates, in the limit of high pressure, with any complex in a steady state. An error of 10 kJ/mol changes one eightfold at 300 °C. The shared entropies' error can be tenfold too, and isn't in the spread."}, "known_errors": ["Against measurements on small molecules, ωB97M-V missed three of our five marks. Its reaction enthalpies are off by 7 kJ/mol on average (8%) in 27 cases with no transition metal, which passed, and by 20 (24%) in 14 with one, which missed. Its 16 rates of abstraction are off threefold on average, which passed. Its 12 other rates are off twentyfold, and their changes between like cases by 106%, which missed. The worst are its only two of transition metals: Ti(NMe2)4 with NH3 is ten million times too slow, for no known reason, and Fe(CO)4 with H2, which changes spin, 20,000 times too fast. Its 20 activation energies are off by 7 kJ/mol (42%), which missed. In that order CCSD(T), which lacks that Ti case, is off by 6%, 16%, elevenfold, eightfold and 21%. Four more cases have no calculated rate. Nearly all the rates are of silanes and germanes, and none is of Mo, W, Ru, Rh or Ir, nor of an exchange between centres, a silylation, an addition to an oxo or a transfer of O.", "In 47 random cases with a rate, most of them small, a separate search from other random starts gave one over ten times higher in 1 (2%), by 300,000 times, and over ten times lower in 2.", "DFT refines only the potential's lowest saddle for a stage, unless that fails. "], "molecules": {"TaF5": {"spin": "singlet", "reacting_bonds": ["Ta–F 1.85 Å, order 1.07"], "charges_e": ["Ta +1.04"], "dipole_D": 0.01, "symmetry_number": 6}, "CH3SH": {"spin": "singlet", "reacting_bonds": ["H–S 1.34 Å, order 0.98"], "dipole_D": 1.59, "symmetry_number": 1}, "Ta(CH3S)F4": {"spin": "singlet", "reacting_bonds": ["Ta–S 2.34 Å, order 1.27"], "charges_e": ["Ta +0.88"], "dipole_D": 2.3, "symmetry_number": 1}, "HF": {"spin": "singlet", "reacting_bonds": ["H–F 0.93 Å, order 0.97"], "dipole_D": 1.9, "symmetry_number": 1}}, "reaction_enthalpy_at_298_K_kJ_mol": {"ωB97M-V": 66.7, "PW6B95-D3(BJ)": 58.4, "PBE0-D3(BJ)": 56.0, "r²SCAN-D4": 65.3, "CCSD(T)": 60.3, "range": "10.7 kJ/mol, 17% of their mean size", "signs": "agree"}, "of_which_zero_point_kJ_mol": 0.8, "reaction_entropy_at_298_K_J_mol_K": -11.8, "ωB97M-V_reaction_free_energy_at_1_bar_kJ_mol": {"100 °C": 71.4, "200 °C": 72.8, "300 °C": 74.1, "400 °C": 75.3}, "paths": [{"whole_spin": "singlet", "tries": 64, "path": "The lowest found. A lower one may exist.", "stages": [{"no_barrier": "On the potential the free products can fall together into the reactants' complex with no barrier. ωB97X-D3(BJ) single points at 20 places on that approach, from +1 to -157 kJ/mol over those molecules in their lowest spins, show none over 4 kJ/mol, though one between two of them wouldn't show, and that functional and basis tend to bind more than ωB97M-V does."}], "lowest_complexes_found": [{"what": "the reactants' complex", "enthalpy_over_the_free_reactants_at_298_K_kJ_mol": {"ωB97M-V": -79.1, "PW6B95-D3(BJ)": -77.8, "PBE0-D3(BJ)": -77.0, "r²SCAN-D4": -78.9, "range": "2.1 kJ/mol, 3% of their mean size", "signs": "agree"}, "entropy_at_298_K_J_mol_K": -150.4, "parting": ["Ta–F 1.89 Å, order 1.00", "H–S 1.34 Å, order 0.95"], "forming": ["Ta–S 2.70 Å, order 0.45", "H–F 2.75 Å, order 0.00"], "charge_on_the_first_reactants_atoms_e": -0.3}]}], "rates": {"no_saddle": "The methods enter only by the reaction's free energy, so their agreement says nothing of the rate's error.", "°C": [100, 200, 300, 400], "log10_rate_constant_cm3_per_molecule_and_s": {"ωB97M-V": [-19.3, -17.3, -16.0, -15.0], "PW6B95-D3(BJ)": [-18.1, -16.4, -15.2, -14.4], "PBE0-D3(BJ)": [-17.8, -16.1, -15.0, -14.2], "r²SCAN-D4": [-19.1, -17.1, -15.8, -14.9], "CCSD(T)": [-18.4, -16.6, -15.4, -14.5], "range": [1.5, 1.2, 1.0, 0.8]}, "ωB97M-V_log10_chance_per_collision": [-9.8, -7.9, -6.6, -5.7], "ωB97M-V_limited_at_300_°C_by": "the products' parting, so this is only a ceiling, and the need to line up can make the real rate far lower"}, "run_times": ["search over shapes, conformers and spins, with the learned potential OrbMol-v2, 4 runs (2 to 10 atoms): 12 to 34 s each on 4 vCPUs (AMD EPYC, Intel Xeon).", "ωB97X-D3(BJ) relaxations and vibrations, and single points in four functionals, in PySCF, 2 runs (6 to 10 atoms): 149 to 715 s each on 8 vCPUs (AMD EPYC, Intel Xeon).", "ωB97X-D3(BJ) relaxations and vibrations, and single points in four functionals, in PySCF, 2 runs (2 to 6 atoms): 10 to 39 s each on 4 vCPUs (AMD EPYC).", "search for a reaction's path, with the learned potential OrbMol-v2 (12 atoms): 240 s on 16 vCPUs (AMD EPYC).", "ωB97X-D3(BJ) single points along a path, in PySCF (12 atoms): 371 s on 8 vCPUs (AMD EPYC).", "ωB97X-D3(BJ) relaxation of a complex, its vibrations, and single points in four functionals, in PySCF (12 atoms): 780 s on 8 vCPUs (Intel Xeon).", "CCSD(T) in a triple-zeta basis, and MP2 in that and a quadruple-zeta one, in PySCF (6 atoms): 641 s on 8 vCPUs (AMD EPYC).", "CCSD(T) in a triple-zeta basis, and MP2 in that and a quadruple-zeta one, in PySCF, 2 runs (2 to 6 atoms): 4 to 28 s each on 4 vCPUs (AMD EPYC).", "CCSD(T) in a triple-zeta basis, and MP2 in that and a quadruple-zeta one, in PySCF (10 atoms): 2,109 s on 16 vCPUs (Intel Xeon)."]}